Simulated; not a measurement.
{"material": "Fd-3m YRh₂(111) on P-6m2 InSe(0001)", "family": "metals on semiconductors and insulators", "design": {"substrate": "InSe P-6m2", "film": "YRh2", "fit": 1}, "method": "One abrupt interface between two stoichiometric slabs in vacuum, at 0 K, with the film strained to the substrate. Indices are on the axes of each space group's standard setting. Each crystal was relaxed beforehand in r²SCAN+rVV10 in VASP. The learned potential PET-MAD ranked its faces and endings, and with D3 chose the arrangement, and but for magnetic metals and some other magnets set the film's thinning and inner displacements and each slab's far face, which DFT holds as they are. r²SCAN+rVV10 in our DFT code (PAW, 480 eV, dipole correction) relaxed up to 6 Å on each side of the interface, and the same atoms of each slab alone, for up to three pairs of endings. The values are those of the pair with the highest work of separation less the cost of its two cuts, which is the potential's less what the bare slabs gain in DFT. Band edges are those of the unstrained bulk crystals in HSE06, plus any spin–orbit shift from r²SCAN in VASP, lined up by the atoms' potentials in each slab's middle, and followed to the interface along any field there.", "check_against_measurements": {"summary": "The barriers were compared with published measurements on 249 pairs, whatever face was measured and with a pair's two barriers related by its measured gap, and were 0.45 eV off for electrons and 0.53 for holes (root mean square), with the largest misses on wide gaps. Their differences between two substrates under one metal beat predicting none, though for electrons only narrowly without the gaps of over 5 eV, but those between two metals on one substrate didn't: they were 0.44 eV off against 0.38, though 70% of those measured at 0.2 eV or more had the right sign. The works were compared with those of 62 pairs, mostly from liquid drops on ceramics or glass and then raised by 28% (the median by which the solid metals' calculated surface energies exceed their liquids' measured surface tensions), and were 0.76 J/m² too high on average, most of all on nitrides, SiC and diamond, and their differences were worse than predicting none (1.04 against 0.54 J/m²). The dipole is unchecked. Where two metals' barriers were calculated to differ by 0.65 eV or more, the measured difference was typically a third of that, so a ranking of metals is the calculation's, and may not hold in real contacts. The 25 electron barriers that were calculated at 0.6 eV or less, with 1.5 eV or more for holes, were 0.5 eV too low on average. About a fifth of the library was added after this comparison: most of its magnets, ordered alloys and semimetals, every crystal of over 24 atoms, and those with Pr, Nd or a noble gas. Eleven electron barriers with those metals, seven of them Cr's, were then 0.77 eV off, or 0.43 without Cr on BN, which was 2.2 eV too low. Three more were stopped unfinished.", "properties": {"electron barrier": {"bar": "missed, with an error in a change of substrate of 0.63 eV, against a bar of 0.40 and 1.31 for predicting no change", "least_change_taken_as_resolved": "0.65 eV"}, "hole barrier": {"bar": "missed, with an error in a change of substrate of 0.80 eV, against a bar of 0.40 and 1.71 for predicting no change", "least_change_taken_as_resolved": "0.8 eV"}}, "failed": {"a barrier's change between two metals on one substrate": "an error of 0.44 eV, against a bar of 0.40 and 0.38 for predicting no change", "work of separation": "an error in a change of 1.04 J/m², against a bar of 0.45 and 0.54 for predicting no change"}}, "known_limit": "Against measurements of liquid metals on crystals with a gap, this method's works of separation did worse than predicting no change. They are those of ideal, clean faces, and can be many times the measured ones, above all on diamond, SiC and nitrides.", "warnings": ["Nothing tests how far the two crystals would react in time, or whether this interface could be grown. Other faces, endings or oxygen contents can give very different values."], "caution": "Some of these results are doubtful; see the notes after them.", "substrate": {"formula": "InSe", "space_group": "P-6m2", "lattice_lengths_A": [4.026, 4.026, 16.891], "face": "(0001)", "cells_in_the_ending": 1, "outer_planes_before_relaxing": "Se, In at 1.3 Å", "on_the_relaxed_bare_face": "each element's outermost atom lies at a depth of 0.0 Å for Se and 1.3 Å for In", "hse06_gap_eV": 1.1, "r2scan_rvv10_gap_without_spin_orbit_coupling_eV": 0.79, "spin_orbit_coupling_included": true, "bare_ionisation_energy_eV": 5.66, "bare_electron_affinity_eV": 4.56}, "film": {"formula": "YRh2", "space_group": "Fd-3m", "lattice_lengths_A": [7.482, 7.482, 7.482], "face": "(111)", "cells_in_the_ending": 1, "outer_planes_before_relaxing": "Y, Rh at 0.5 Å, Y at 1.1 Å, Rh₃ at 2.7 Å", "on_the_relaxed_bare_face": "each element's outermost atom lies at a depth of 0.0 Å for Y and 0.4 Å for Rh", "note": "The lattice lengths are the unstrained crystal's, and the bare levels the strained film's.", "bare_work_function_eV": 3.66}, "fit": "4 cells of YRh₂(111) on 7 of InSe(0001), with [01-1] along [5-4-10], in 98.3 Å² and 184 atoms; the film is strained by +0.7% and +0.7% in the plane and −0.5% along its normal", "values": {"electron_barrier_eV": 0.55, "hole_barrier_eV": 0.55, "work_of_separation_J_per_m2": 1.77, "shortest_distance_across_A": 2.42, "interface_dipole_eV": -1.45}, "standard_errors": {"work_of_separation_J_per_m2": 0.07, "interface_dipole_eV": 0.14, "shortest_distance_across_A": 0.01}, "definitions": {"electron_barrier_eV": "The substrate's conduction edge less the Fermi level.", "hole_barrier_eV": "The Fermi level less the substrate's valence edge.", "work_of_separation_J_per_m2": "The energy to part the interface into two relaxed slabs, with the film still strained.", "shortest_distance_across_A": "The shortest distance between an atom of the substrate and one of the film.", "interface_dipole_eV": "How far joining raises the film's levels against the substrate's, from where a common vacuum level puts them.", "standard_errors": "Rough allowances for tied endings, a field in a slab, charge in r²SCAN's bands or a semimetal's gap on the k-mesh. They aren't statistical, and leave out the method's own error."}, "search": ["the learned potential PET-MAD, with D3's dispersion, relaxed 48 placings of 3 pairs of endings, and has a work of separation of 1.75 J/m² for this one", "InSe ends, before relaxing and in one cell of its face, in Se, In at 1.3 Å", "YRh₂ ends, before relaxing and in one cell of its face, in Y, Rh at 0.5 Å, Y at 1.1 Å, Rh₃ at 2.7 Å"], "other_endings": ["in the same DFT with YRh₂ ending in Rh, Y at 0.5 Å, Rh₃ at 2.2 Å, which ranks 0.08 J/m² behind: electron barrier 0.55 eV, hole barrier 0.55 eV, dipole −1.74 eV and work of separation 1.63 J/m², with a bare work function of 3.37 eV for YRh₂ and Rh–Se nearest across (its joined cell's furthest atom, of Se, moved 2.02 Å; less sure, for a rearranged joined cell and the start of a reaction or of mixing)", "in the same DFT with YRh₂ ending in Y, Rh₃ at 1.6 Å, which ranks 0.42 J/m² behind: electron barrier 0.55 eV, hole barrier 0.55 eV, dipole −2.69 eV and work of separation 1.28 J/m², with a bare work function of 2.42 eV for YRh₂ and Rh–Se nearest across (its joined cell's furthest atom, of Se, moved 1.85 Å; less sure, for a rearranged joined cell and the start of a reaction or of mixing)", "another pair of endings ties with the first, in this ranking or in the potential's alone, so its values could have come first"], "bonding": "shortest distance across 2.42 Å (Rh–Se, the film's atom first); contacts within 1.17 times their covalent radii and 0.7 Å of both atoms' shortest: Rh–Se 6.1 per nm² at 2.42–2.62 Å, Y–Se 16.3 per nm² at 2.74–3.32 Å, Y–In 1.0 per nm² at 3.33 Å", "structure": {"cell_A": [[-2.013, 10.46, 0.0], [-8.052, -6.973, 0.0], [0.0, 0.0, 57.6]], "symbols": "Se In In Se Se In In Se Se In In Se Se In In Se Se In In Se Se In In Se Se In In Se Se In In Se Se In In Se Se In In Se Se In In Se Se In In Se Se In In Se Se In In Se Se In In Se Se In In Se Se In In Se Se In In Se Se In In Se Se In In Se Se In In Se Se In In Se Se In In Se Se In In Se Se In In Se Se In In Se Se In In Se Se In In Se Rh Rh Rh Y Rh Y Rh Rh Rh Y Rh Y Rh Rh Rh Y Rh Y Rh Rh Rh Y Rh Y Rh Rh Rh Y Rh Y Rh Rh Rh Y Rh Y Rh Rh Rh Y Rh Y Rh Rh Rh Y Rh Y Rh Rh Rh Y Rh Y Rh Rh Rh Y Rh Y Rh Rh Rh Y Rh Y Rh Rh Rh Y Rh Y", "substrate_atoms": 112, "positions_from_the_learned_potential_A": [[-6.03, -3.48, 6.94], [-6.03, -1.16, 8.21], [-6.04, -1.16, 11.0], [-6.04, -3.49, 12.27], [-4.03, -2.32, 15.39], [-6.04, -3.49, 16.66], [-6.04, -3.49, 19.45], [-4.03, -2.32, 20.71], [-6.04, -3.49, 23.84], [-6.04, -1.16, 25.1], [-6.04, -1.16, 27.89], [-6.04, -3.49, 29.16], [-4.03, -2.32, 32.28], [-6.11, -3.46, 33.61], [-6.52, 6.53, 36.02], [-4.5, 8.21, 37.71], [-8.05, 0.01, 6.94], [-8.05, 2.33, 8.21], [-8.05, 2.32, 11.0], [-8.05, -0.0, 12.27], [-6.04, 1.16, 15.39], [-8.05, -0.0, 16.66], [-8.05, -0.0, 19.45], [-6.04, 1.16, 20.71], [-8.05, -0.0, 23.84], [-8.05, 2.32, 25.1], [-8.05, 2.32, 27.89], [-8.05, -0.0, 29.16], [-6.04, 1.16, 32.28], [-8.07, 0.01, 33.56], [-7.77, -1.01, 36.18], [-5.85, 0.72, 37.58], [-4.02, 0.01, 6.94], [-4.02, 2.33, 8.21], [-4.03, 2.32, 11.0], [-4.03, -0.0, 12.27], [-2.01, 1.16, 15.39], [-4.03, -0.0, 16.66], [-4.03, -0.0, 19.45], [-2.01, 1.16, 20.71], [-4.03, -0.0, 23.84], [-4.03, 2.32, 25.1], [-4.03, 2.32, 27.89], [-4.03, -0.0, 29.16], [-2.01, 1.16, 32.28], [-4.0, 0.01, 33.49], [-3.54, -0.18, 36.32], [-1.63, 0.88, 38.25], [-6.03, 3.49, 6.94], [-6.03, 5.82, 8.21], [-6.04, 5.81, 11.0], [-6.04, 3.49, 12.27], [-4.03, 4.65, 15.39], [-6.04, 3.49, 16.66], [-6.04, 3.49, 19.45], [-4.03, 4.65, 20.71], [-6.04, 3.49, 23.84], [-6.04, 5.81, 25.1], [-6.04, 5.81, 27.89], [-6.04, 3.49, 29.16], [-4.03, 4.65, 32.28], [-6.06, 3.51, 33.5], [-5.74, 3.16, 36.3], [-3.69, 4.3, 37.67], [-8.05, -6.97, 6.94], [-8.05, -4.64, 8.21], [-8.05, -4.65, 11.0], [0.0, 0.0, 12.27], [-8.05, 4.65, 15.39], [0.0, 0.0, 16.66], [0.0, 0.0, 19.45], [-8.05, 4.65, 20.71], [0.0, 0.0, 23.84], [-8.05, -4.65, 25.1], [-8.05, -4.65, 27.89], [0.0, 0.0, 29.16], [-8.05, 4.65, 32.28], [-2.03, 10.42, 33.67], [-7.35, -5.48, 36.02], [-7.44, 4.14, 38.22], [-2.01, 3.49, 6.94], [-2.01, 5.82, 8.21], [-2.01, 5.81, 11.0], [-2.01, 3.49, 12.27], [-8.05, -2.32, 15.39], [-2.01, 3.49, 16.66], [-2.01, 3.49, 19.45], [-8.05, -2.32, 20.71], [-2.01, 3.49, 23.84], [-2.01, 5.81, 25.1], [-2.01, 5.81, 27.89], [-2.01, 3.49, 29.16], [-8.05, -2.32, 32.28], [-2.03, 3.48, 33.59], [-1.32, 3.54, 36.36], [-5.9, -2.87, 38.31], [-4.02, 6.98, 6.94], [-2.01, -1.16, 8.21], [-2.01, -1.16, 11.0], [-4.03, 6.97, 12.27], [-2.01, 8.14, 15.39], [-4.03, 6.97, 16.66], [-4.03, 6.97, 19.45], [-2.01, 8.14, 20.71], [-4.03, 6.97, 23.84], [-2.01, -1.16, 25.1], [-2.01, -1.16, 27.89], [-4.03, 6.97, 29.16], [-2.01, 8.14, 32.28], [-4.05, 6.97, 33.55], [-2.91, 6.6, 36.14], [-9.14, 0.32, 38.35], [-4.81, 3.78, 50.66], [-6.85, 2.03, 50.65], [-7.36, 4.67, 50.65], [-9.36, 2.91, 49.51], [-6.34, 3.5, 48.6], [-7.34, 0.59, 48.16], [-7.87, 3.2, 46.52], [-1.8, 8.46, 46.52], [-5.31, 2.32, 46.52], [-7.35, 0.59, 44.88], [-9.35, 2.87, 44.31], [-6.34, 3.5, 43.97], [-2.85, 9.55, 42.2], [-8.88, 4.34, 42.19], [-8.37, 1.7, 42.14], [-6.42, 3.4, 40.85], [-2.33, -1.13, 39.91], [-9.52, 2.86, 39.59], [-7.83, -4.93, 50.66], [-1.81, 0.28, 50.65], [-2.32, 2.92, 50.65], [-4.33, 1.17, 49.51], [-1.3, 1.75, 48.6], [-2.31, -1.15, 48.16], [-2.84, 1.46, 46.52], [-4.82, -0.26, 46.52], [-0.28, 0.57, 46.52], [-2.32, -1.15, 44.88], [-4.32, 1.15, 44.34], [-1.3, 1.76, 44.0], [-5.82, 0.88, 42.22], [-3.79, 2.65, 42.27], [-3.28, 0.01, 42.21], [-1.22, 1.82, 40.92], [-7.12, 0.61, 39.9], [-4.13, 1.29, 39.71], [-3.81, -1.45, 50.66], [-5.84, -3.2, 50.65], [-6.35, -0.56, 50.65], [-8.35, -2.32, 49.51], [-5.33, -1.73, 48.6], [-6.34, -4.64, 48.16], [-6.86, -2.03, 46.52], [-0.79, 3.23, 46.52], [-4.31, -2.91, 46.52], [-6.34, -4.64, 44.88], [-8.33, -2.28, 44.3], [-5.34, -1.73, 43.93], [-1.82, 4.41, 42.18], [-7.84, -0.86, 42.1], [-7.33, -3.46, 42.16], [-5.32, -1.68, 40.77], [-3.4, 4.1, 40.06], [-8.41, -2.25, 39.46], [-8.84, 0.3, 50.66], [-2.82, 5.51, 50.65], [-3.33, 8.15, 50.65], [-5.33, 6.4, 49.51], [-2.31, 6.98, 48.6], [-3.32, 4.08, 48.16], [-3.84, 6.69, 46.52], [-5.83, 4.97, 46.52], [-1.29, 5.8, 46.52], [-3.32, 4.08, 44.88], [-5.36, 6.45, 44.31], [-2.32, 6.98, 43.95], [-6.89, 6.08, 42.19], [-4.9, 7.85, 42.09], [-4.38, 5.21, 42.22], [-2.46, 6.94, 40.82], [-6.4, -4.7, 40.0], [-5.53, 6.24, 39.42]], "relaxed_positions_A": [[-6.03, -3.48, 6.94], [-6.03, -1.16, 8.21], [-6.04, -1.16, 11.0], [-6.04, -3.49, 12.27], [-4.03, -2.32, 15.39], [-6.04, -3.49, 16.66], [-6.04, -3.49, 19.45], [-4.03, -2.32, 20.71], [-6.04, -3.49, 23.84], [-6.04, -1.16, 25.1], [-6.04, -1.16, 27.89], [-6.04, -3.49, 29.16], [-4.03, -2.32, 32.28], [-6.09, -3.5, 33.56], [-6.15, 7.28, 35.83], [-4.23, 8.68, 37.68], [-8.05, 0.01, 6.94], [-8.05, 2.33, 8.21], [-8.05, 2.32, 11.0], [-8.05, 0.0, 12.27], [-6.04, 1.16, 15.39], [-8.05, 0.0, 16.66], [-8.05, 0.0, 19.45], [-6.04, 1.16, 20.71], [-8.05, 0.0, 23.84], [-8.05, 2.32, 25.1], [-8.05, 2.32, 27.89], [-8.05, 0.0, 29.16], [-6.04, 1.16, 32.28], [-8.1, 0.01, 33.64], [-6.53, -1.1, 35.83], [-5.82, 0.87, 37.7], [-4.02, 0.01, 6.94], [-4.02, 2.33, 8.21], [-4.03, 2.32, 11.0], [-4.03, 0.0, 12.27], [-2.01, 1.16, 15.39], [-4.03, 0.0, 16.66], [-4.03, 0.0, 19.45], [-2.01, 1.16, 20.71], [-4.03, 0.0, 23.84], [-4.03, 2.32, 25.1], [-4.03, 2.32, 27.89], [-4.03, 0.0, 29.16], [-2.01, 1.16, 32.28], [-4.04, -0.02, 33.55], [-3.15, 0.51, 36.27], [-1.08, 1.74, 38.36], [-6.03, 3.49, 6.94], [-6.03, 5.82, 8.21], [-6.04, 5.81, 11.0], [-6.04, 3.49, 12.27], [-4.03, 4.65, 15.39], [-6.04, 3.49, 16.66], [-6.04, 3.49, 19.45], [-4.03, 4.65, 20.71], [-6.04, 3.49, 23.84], [-6.04, 5.81, 25.1], [-6.04, 5.81, 27.89], [-6.04, 3.49, 29.16], [-4.03, 4.65, 32.28], [-6.04, 3.49, 33.49], [-5.68, 3.23, 36.31], [-3.76, 4.54, 37.68], [-8.05, -6.97, 6.94], [-8.05, -4.64, 8.21], [-8.05, -4.65, 11.0], [0.0, 0.0, 12.27], [-8.05, 4.65, 15.39], [0.0, 0.0, 16.66], [0.0, 0.0, 19.45], [-8.05, 4.65, 20.71], [0.0, 0.0, 23.84], [-8.05, -4.65, 25.1], [-8.05, -4.65, 27.89], [0.0, 0.0, 29.16], [-8.05, 4.65, 32.28], [-2.05, 10.41, 33.69], [-7.35, -5.25, 35.93], [-7.58, 4.21, 38.01], [-2.01, 3.49, 6.94], [-2.01, 5.82, 8.21], [-2.01, 5.81, 11.0], [-2.01, 3.49, 12.27], [-8.05, -2.32, 15.39], [-2.01, 3.49, 16.66], [-2.01, 3.49, 19.45], [-8.05, -2.32, 20.71], [-2.01, 3.49, 23.84], [-2.01, 5.81, 25.1], [-2.01, 5.81, 27.89], [-2.01, 3.49, 29.16], [-8.05, -2.32, 32.28], [-2.04, 3.44, 33.56], [-1.15, 4.18, 36.12], [-5.88, -2.82, 38.28], [-4.02, 6.98, 6.94], [-2.01, -1.16, 8.21], [-2.01, -1.16, 11.0], [-4.03, 6.97, 12.27], [-2.01, 8.14, 15.39], [-4.03, 6.97, 16.66], [-4.03, 6.97, 19.45], [-2.01, 8.14, 20.71], [-4.03, 6.97, 23.84], [-2.01, -1.16, 25.1], [-2.01, -1.16, 27.89], [-4.03, 6.97, 29.16], [-2.01, 8.14, 32.28], [-4.04, 6.97, 33.55], [-2.53, 6.88, 36.1], [-9.04, 0.22, 38.44], [-4.8, 3.74, 50.67], [-6.83, 1.98, 50.66], [-7.34, 4.62, 50.66], [-9.34, 2.87, 49.52], [-6.32, 3.45, 48.6], [-7.32, 0.55, 48.17], [-7.85, 3.16, 46.53], [-1.78, 8.42, 46.53], [-5.29, 2.27, 46.53], [-7.33, 0.55, 44.89], [-9.33, 2.84, 44.32], [-6.33, 3.44, 43.89], [-2.8, 9.52, 42.2], [-8.8, 4.3, 42.19], [-8.33, 1.7, 42.14], [-6.4, 3.38, 40.63], [-2.37, -1.33, 40.07], [-9.68, 2.85, 39.4], [-7.81, -4.98, 50.67], [-1.79, 0.24, 50.66], [-2.3, 2.88, 50.66], [-4.31, 1.13, 49.52], [-1.28, 1.71, 48.6], [-2.29, -1.2, 48.17], [-2.82, 1.41, 46.53], [-4.8, -0.3, 46.53], [-0.26, 0.53, 46.53], [-2.3, -1.2, 44.89], [-4.3, 1.12, 44.36], [-1.28, 1.71, 44.09], [-5.78, 0.89, 42.22], [-3.77, 2.61, 42.25], [-3.27, -0.04, 42.24], [-1.14, 1.75, 41.1], [-7.05, 0.64, 39.93], [-3.87, 1.23, 39.6], [-3.79, -1.49, 50.67], [-5.82, -3.24, 50.66], [-6.33, -0.61, 50.66], [-8.33, -2.36, 49.52], [-5.31, -1.78, 48.6], [-6.32, -4.68, 48.17], [-6.84, -2.07, 46.53], [-0.77, 3.19, 46.53], [-4.29, -2.96, 46.53], [-6.32, -4.68, 44.89], [-8.33, -2.34, 44.3], [-5.32, -1.79, 43.94], [-1.8, 4.36, 42.16], [-7.83, -0.86, 42.14], [-7.27, -3.46, 42.17], [-5.36, -1.65, 40.75], [-3.48, 4.09, 40.04], [-8.52, -2.46, 39.36], [-8.82, 0.25, 50.67], [-2.8, 5.47, 50.66], [-3.31, 8.11, 50.66], [-5.31, 6.36, 49.52], [-2.29, 6.94, 48.6], [-3.3, 4.03, 48.17], [-3.82, 6.64, 46.53], [-5.81, 4.93, 46.53], [-1.27, 5.76, 46.53], [-3.3, 4.03, 44.89], [-5.36, 6.33, 44.35], [-2.3, 6.93, 43.98], [-6.81, 6.06, 42.16], [-4.85, 7.81, 42.28], [-4.35, 5.18, 42.25], [-2.37, 6.91, 40.85], [-6.32, -4.7, 39.99], [-5.45, 6.39, 39.34]], "largest_force_eV_per_A": 0.057}, "notes_on_the_results": {"warnings": ["The joined cell has rearranged, moving an atom of Se in InSe by 2.3 Å, and another search could end elsewhere.", "The crystals have begun to react or mix, and the values include that. These atoms have lost at least half of their shortest bonds to their own crystal, and are bonded to the other: 1 Se of InSe (from In to Rh)."]}, "run_times": ["structure search with the learned potential PET-MAD and D3 (184 atoms): 499 s on 16 vCPUs (AMD EPYC).", "r²SCAN+rVV10 potentials and edges of a bulk crystal in our DFT code (8 atoms): 7 s on 16 vCPUs (AMD EPYC).", "HSE06 band edges of a bulk crystal in our DFT code (8 atoms): 10 s on 16 vCPUs (AMD EPYC).", "r²SCAN+rVV10 relaxation of a slab in our DFT code, 6 runs (72 to 184 atoms): 96 to 1,970 s each on 16 vCPUs (AMD EPYC, Intel Xeon).", "r²SCAN+rVV10 single point of a slab in our DFT code, 3 runs (184 atoms): 541 to 795 s each on 60 vCPUs (AMD EPYC).", "r²SCAN+rVV10 single point of a slab in our DFT code, 4 runs (72 to 112 atoms): 39 to 233 s each on 16 vCPUs (AMD EPYC, Intel Xeon).", "r²SCAN+rVV10 relaxation of a slab in our DFT code (72 atoms): 468 s on 16 vCPUs (AMD EPYC)."]}